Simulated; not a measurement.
{"material": "Pnma Sr₃SiO(100) on F-43m CdS(110)", "family": "junctions of semiconductors and insulators", "design": {"substrate": "CdS F-43m", "film": "Sr3SiO", "fit": 1}, "method": "One abrupt interface between two stoichiometric slabs in vacuum, at 0 K, with the film strained to the substrate. Indices are on the axes of each space group's standard setting. Each crystal was relaxed beforehand in r²SCAN+rVV10 in VASP. The learned potential PET-MAD ranked its faces and endings, and with D3 chose the arrangement, and but for magnetic metals and some other magnets set the film's thinning and inner displacements and each slab's far face, which DFT holds as they are. r²SCAN+rVV10 in our DFT code (PAW, 480 eV, dipole correction) relaxed up to 6 Å on each side of the interface, and the same atoms of each slab alone, for up to three pairs of endings. The values are those of the pair with the highest work of separation less the cost of its two cuts, which is the potential's less what the bare slabs gain in DFT. Band edges are those of the unstrained bulk crystals in HSE06, plus any spin–orbit shift from r²SCAN in VASP, lined up by the atoms' potentials in each slab's middle, and followed to the interface along any field there.", "check_against_measurements": {"summary": "The valence offsets were compared with published measurements on 103 pairs, whatever face was measured, and the conduction offsets on 40, many of them derived from measured gaps. They were 0.91 and 0.93 eV off (root mean square). Half of the valence offsets were within 0.38 eV, but 19 missed by over 1 eV, and the worst by 3.9 eV. Sorted afterwards, those with a face that is said to be made neutral by a partly filled plane, or with a warning of a field, did no better than predicting no change, and those with a gap of over 6 eV were about 1.2 eV off. The work and the dipole are unchecked. About a fifth of the library was added after this comparison: most of its magnets, ordered alloys and semimetals, every crystal of over 24 atoms, and those with Pr, Nd or a noble gas.", "properties": {"valence offset": {"bar": "missed, with a mean error in a change of 0.92 eV, against a bar of 0.35 and 1.76 for predicting no change", "least_change_taken_as_resolved": "0.95 eV"}, "conduction offset": {"bar": "missed, with a mean error in a change of 0.70 eV, against a bar of 0.35 and 1.42 for predicting no change", "least_change_taken_as_resolved": "0.95 eV"}}}, "known_limit": "Our DFT code often warns that a k-mesh, which is shifted off Γ, lacks the crystal's symmetry. For 107 bulk crystals with that warning, the HSE06 gaps were within 0.1 eV of VASP's. Its effect on the slabs is untested.", "warnings": ["Nothing tests how far the two crystals would react in time, or whether this interface could be grown. Other faces, endings or oxygen contents can give very different values."], "caution": "Some of these results are doubtful; see the notes after them.", "substrate": {"formula": "CdS", "space_group": "F-43m", "lattice_lengths_A": [5.862, 5.862, 5.862], "face": "(110)", "cells_in_the_ending": 1, "outer_planes_before_relaxing": "CdS, CdS at 2.1 Å", "on_the_relaxed_bare_face": "each element's outermost atom lies at a depth of 0.0 Å for S and 0.7 Å for Cd", "hse06_gap_eV": 2.11, "r2scan_rvv10_gap_without_spin_orbit_coupling_eV": 1.5, "spin_orbit_coupling_included": true, "bare_ionisation_energy_eV": 6.7, "bare_electron_affinity_eV": 4.59}, "film": {"formula": "Sr3SiO", "space_group": "Pnma", "lattice_lengths_A": [7.107, 10.057, 7.12], "face": "(100)", "cells_in_the_ending": 1, "outer_planes_before_relaxing": "Sr₂, Sr₂Si₂O₂ at 1.6 Å", "on_the_relaxed_bare_face": "each element's outermost atom lies at a depth of 0.0 Å for Sr, 1.3 Å for O and 1.5 Å for Si", "note": "The lattice lengths are the unstrained crystal's, and the bare levels the strained film's.", "hse06_gap_eV": 0.68, "r2scan_rvv10_gap_without_spin_orbit_coupling_eV": 0.47, "spin_orbit_coupling_included": true, "bare_ionisation_energy_eV": 2.08, "bare_electron_affinity_eV": 1.4}, "fit": "1 cell of Sr₃SiO(100) on 3 of CdS(110), with [001] along [1-1-2], in 72.9 Å² and 136 atoms; the film is strained by +1.0% and +0.8% in the plane and −0.4% along its normal", "values": {"valence_offset_eV": 1.8, "conduction_offset_eV": 0.37, "work_of_separation_J_per_m2": 1.48, "shortest_distance_across_A": 2.49, "interface_dipole_eV": -2.81, "alignment": "staggered (type II), with the lower conduction edge in CdS and the higher valence edge in Sr₃SiO"}, "standard_errors": {"valence_offset_eV": 0.2, "conduction_offset_eV": 0.2, "interface_dipole_eV": 0.2}, "definitions": {"valence_offset_eV": "The film's valence edge less the substrate's.", "conduction_offset_eV": "The film's conduction edge less the substrate's.", "work_of_separation_J_per_m2": "The energy to part the interface into two relaxed slabs, with the film still strained.", "shortest_distance_across_A": "The shortest distance between an atom of the substrate and one of the film.", "interface_dipole_eV": "How far joining raises the film's levels against the substrate's, from where a common vacuum level puts them.", "standard_errors": "Rough allowances for tied endings, a field in a slab, charge in r²SCAN's bands or a semimetal's gap on the k-mesh. They aren't statistical, and leave out the method's own error."}, "search": ["the learned potential PET-MAD, with D3's dispersion, relaxed 32 placings, and has a work of separation of 1.55 J/m² for this one", "CdS ends, before relaxing and in one cell of its face, in CdS, CdS at 2.1 Å", "Sr₃SiO ends, before relaxing and in one cell of its face, in Sr₂, Sr₂Si₂O₂ at 1.6 Å"], "other_endings": [], "bonding": "shortest distance across 2.49 Å (Si–Cd, the film's atom first); contacts within 1.17 times their covalent radii and 0.7 Å of both atoms' shortest: Si–Cd 2.7 per nm² at 2.49–2.56 Å, Sr–S 11.0 per nm² at 2.89–3.25 Å, Sr–Cd 1.4 per nm² at 3.56 Å", "structure": {"cell_A": [[4.145, 5.862, 0.0], [-8.29, 5.862, 0.0], [0.0, 0.0, 60.48]], "symbols": "Cd S Cd S Cd S Cd S Cd S Cd S Cd S Cd S Cd S Cd S Cd S Cd S Cd S Cd S Cd S Cd S Cd S Cd S Cd S Cd S Cd S Cd S Cd S Cd S Cd S Cd S Cd S Cd S Cd S Cd S Cd S Cd S Cd S Sr Sr Si Sr O O Sr Si Sr Sr Sr Sr Si Sr O O Sr Si Sr Sr Sr Sr Si Sr O O Sr Si Sr Sr Sr Sr Si Sr O O Sr Si Sr Sr Sr Sr Si Sr O O Sr Si Sr Sr Sr Sr Si Sr O O Sr Si Sr Sr Sr Sr Si Sr O O Sr Si Sr Sr", "substrate_atoms": 66, "positions_from_the_learned_potential_A": [[-4.14, 6.3, 7.9], [-2.06, 7.45, 7.25], [-2.07, 8.83, 9.35], [-4.14, 10.28, 9.51], [-4.14, 5.91, 11.58], [-2.07, 7.37, 11.49], [-2.07, 8.79, 13.59], [-4.15, 10.26, 13.59], [-4.15, 5.86, 15.66], [-2.07, 7.33, 15.66], [-2.07, 8.79, 17.74], [-4.15, 10.26, 17.74], [-4.15, 5.86, 19.81], [-2.07, 7.33, 19.81], [-2.07, 8.79, 21.88], [-4.15, 10.26, 21.88], [-4.13, 5.91, 23.91], [-2.02, 7.32, 23.95], [-2.07, 8.94, 25.89], [-4.35, 10.14, 25.81], [-4.42, 9.07, 29.1], [-2.29, 7.92, 28.19], [0.01, 0.44, 7.9], [-6.21, 7.45, 7.25], [2.08, 2.96, 9.35], [0.01, 4.42, 9.51], [0.0, 0.05, 11.58], [-6.21, 7.37, 11.49], [2.07, 2.93, 13.59], [0.0, 4.4, 13.59], [0.0, 0.0, 15.66], [-6.22, 7.33, 15.66], [2.07, 2.93, 17.74], [0.0, 4.4, 17.74], [0.0, 0.0, 19.81], [-6.22, 7.33, 19.81], [2.07, 2.93, 21.88], [0.0, 4.4, 21.88], [4.06, 5.88, 23.88], [-6.28, 7.26, 23.88], [1.9, 2.76, 25.95], [0.02, 4.49, 26.37], [3.51, 5.74, 27.84], [-6.43, 6.88, 27.92], [0.01, 6.3, 7.9], [-2.06, 1.59, 7.25], [-2.07, 2.96, 9.35], [-4.14, 4.42, 9.51], [0.0, 5.91, 11.58], [-2.07, 1.51, 11.49], [-2.07, 2.93, 13.59], [-4.15, 4.4, 13.59], [0.0, 5.86, 15.66], [-2.07, 1.47, 15.66], [-2.07, 2.93, 17.74], [-4.15, 4.4, 17.74], [0.0, 5.86, 19.81], [-2.07, 1.47, 19.81], [-2.07, 2.93, 21.88], [-4.15, 4.4, 21.88], [0.0, 5.76, 24.07], [2.02, 7.34, 23.97], [-2.11, 3.11, 25.87], [-4.17, 4.53, 26.0], [-0.25, 6.47, 28.82], [-2.25, 1.88, 28.14], [-1.79, 8.34, 53.23], [2.24, 5.49, 53.23], [-4.55, 8.94, 51.82], [-2.4, 3.2, 52.07], [-4.75, 4.17, 51.92], [-0.7, 1.31, 51.92], [-6.84, 5.72, 51.85], [-0.48, 5.92, 51.7], [-3.66, 6.14, 50.53], [0.8, 2.99, 50.53], [-1.21, 8.81, 49.88], [2.5, 6.19, 49.88], [-6.73, 5.87, 48.53], [-0.78, 5.49, 48.42], [-2.62, 7.26, 48.4], [1.51, 4.35, 48.41], [-4.5, 9.03, 48.42], [-2.61, 2.9, 48.26], [-4.0, 5.84, 46.84], [0.63, 2.56, 46.84], [-1.45, 8.43, 46.48], [2.22, 5.84, 46.48], [-4.71, 8.73, 45.0], [-2.39, 3.21, 44.93], [-4.69, 4.35, 44.89], [-0.55, 1.42, 44.89], [-7.0, 5.49, 44.85], [-0.53, 5.83, 44.78], [-3.79, 6.14, 43.3], [0.83, 2.86, 43.3], [-1.24, 8.72, 42.94], [2.42, 6.14, 42.94], [-6.75, 5.83, 41.46], [-0.78, 5.49, 41.39], [-2.62, 7.28, 41.35], [1.52, 4.35, 41.35], [-4.46, 9.07, 41.31], [-2.64, 2.87, 41.24], [-4.0, 5.84, 39.76], [0.63, 2.56, 39.76], [-1.45, 8.43, 39.4], [2.22, 5.84, 39.4], [-4.71, 8.73, 37.92], [-2.39, 3.21, 37.86], [-4.69, 4.35, 37.81], [-0.55, 1.42, 37.81], [-7.0, 5.49, 37.77], [-0.53, 5.83, 37.7], [-3.79, 6.14, 36.22], [0.83, 2.86, 36.22], [-1.24, 8.72, 35.87], [2.42, 6.14, 35.86], [-6.76, 5.78, 34.52], [-0.71, 5.63, 34.27], [-2.63, 7.27, 34.31], [1.53, 4.37, 34.35], [-4.47, 9.03, 34.39], [-2.62, 2.91, 34.36], [-3.98, 5.62, 32.75], [0.43, 2.52, 32.89], [-1.87, 8.36, 31.86], [2.31, 5.47, 32.05], [-5.02, 8.39, 31.44], [-2.66, 2.78, 31.04], [-4.74, 4.31, 30.83], [-0.53, 1.41, 31.03], [-6.85, 5.8, 30.65], [-0.79, 5.42, 31.09], [-3.83, 5.43, 28.74], [0.32, 3.06, 29.21]], "relaxed_positions_A": [[-4.14, 6.3, 7.9], [-2.06, 7.45, 7.25], [-2.07, 8.83, 9.35], [-4.14, 10.28, 9.51], [-4.14, 5.91, 11.58], [-2.07, 7.37, 11.49], [-2.07, 8.79, 13.59], [-4.15, 10.26, 13.59], [-4.15, 5.86, 15.66], [-2.07, 7.33, 15.66], [-2.07, 8.79, 17.74], [-4.15, 10.26, 17.74], [-4.15, 5.86, 19.81], [-2.07, 7.33, 19.81], [-2.07, 8.79, 21.88], [-4.15, 10.26, 21.88], [-4.12, 5.9, 23.93], [-2.02, 7.3, 23.92], [-2.05, 8.92, 25.87], [-4.36, 10.09, 25.81], [-4.32, 8.95, 29.06], [-2.24, 7.85, 28.13], [0.01, 0.44, 7.9], [-6.21, 7.45, 7.25], [2.08, 2.96, 9.35], [0.01, 4.42, 9.51], [0.0, 0.05, 11.58], [-6.21, 7.37, 11.49], [2.07, 2.93, 13.59], [0.0, 4.4, 13.59], [0.0, 0.0, 15.66], [-6.22, 7.33, 15.66], [2.07, 2.93, 17.74], [0.0, 4.4, 17.74], [0.0, 0.0, 19.81], [-6.22, 7.33, 19.81], [2.07, 2.93, 21.88], [0.0, 4.4, 21.88], [4.05, 5.87, 23.91], [-6.28, 7.25, 23.87], [1.89, 2.7, 25.99], [0.03, 4.45, 26.35], [3.57, 5.69, 27.85], [-6.45, 6.81, 27.93], [0.01, 6.3, 7.9], [-2.06, 1.59, 7.25], [-2.07, 2.96, 9.35], [-4.14, 4.42, 9.51], [0.0, 5.91, 11.58], [-2.07, 1.51, 11.49], [-2.07, 2.93, 13.59], [-4.15, 4.4, 13.59], [0.0, 5.86, 15.66], [-2.07, 1.47, 15.66], [-2.07, 2.93, 17.74], [-4.15, 4.4, 17.74], [0.0, 5.86, 19.81], [-2.07, 1.47, 19.81], [-2.07, 2.93, 21.88], [-4.15, 4.4, 21.88], [0.01, 5.75, 24.1], [2.02, 7.34, 23.96], [-2.1, 3.07, 25.91], [-4.14, 4.51, 26.0], [-0.24, 6.37, 28.79], [-2.21, 1.78, 28.12], [-1.78, 8.44, 53.24], [2.25, 5.59, 53.24], [-4.54, 9.05, 51.83], [-2.39, 3.3, 52.08], [-4.74, 4.28, 51.93], [-0.69, 1.41, 51.93], [-6.83, 5.82, 51.85], [-0.47, 6.02, 51.7], [-3.65, 6.24, 50.53], [0.8, 3.09, 50.53], [-1.21, 8.91, 49.89], [2.5, 6.29, 49.89], [-6.72, 5.97, 48.53], [-0.77, 5.59, 48.42], [-2.61, 7.37, 48.41], [1.52, 4.45, 48.41], [-4.49, 9.13, 48.43], [-2.6, 3.01, 48.26], [-3.99, 5.94, 46.84], [0.63, 2.67, 46.84], [-1.44, 8.53, 46.49], [2.23, 5.94, 46.49], [-4.7, 8.84, 45.01], [-2.38, 3.32, 44.94], [-4.69, 4.46, 44.9], [-0.54, 1.52, 44.9], [-6.99, 5.59, 44.85], [-0.53, 5.93, 44.79], [-3.79, 6.24, 43.3], [0.84, 2.97, 43.3], [-1.23, 8.83, 42.95], [2.43, 6.24, 42.95], [-6.74, 5.93, 41.47], [-0.77, 5.59, 41.4], [-2.61, 7.39, 41.36], [1.53, 4.46, 41.36], [-4.45, 9.18, 41.31], [-2.63, 2.98, 41.24], [-3.99, 5.94, 39.77], [0.63, 2.67, 39.76], [-1.44, 8.53, 39.41], [2.23, 5.94, 39.41], [-4.7, 8.84, 37.93], [-2.38, 3.32, 37.86], [-4.69, 4.46, 37.82], [-0.54, 1.52, 37.82], [-6.99, 5.59, 37.77], [-0.53, 5.93, 37.71], [-3.79, 6.24, 36.23], [0.84, 2.97, 36.22], [-1.23, 8.83, 35.87], [2.43, 6.24, 35.87], [-6.73, 5.92, 34.42], [-0.7, 5.74, 34.32], [-2.64, 7.37, 34.28], [1.54, 4.46, 34.36], [-4.47, 9.11, 34.38], [-2.61, 3.0, 34.34], [-3.9, 5.63, 32.74], [0.35, 2.66, 32.88], [-1.87, 8.4, 31.88], [2.28, 5.58, 32.15], [-5.11, 8.52, 31.38], [-2.69, 2.79, 30.98], [-4.75, 4.35, 30.84], [-0.54, 1.45, 31.03], [-6.85, 5.84, 30.78], [-0.82, 5.42, 31.1], [-3.85, 5.43, 28.76], [0.34, 3.03, 29.26]], "largest_force_eV_per_A": 0.06}, "notes_on_the_results": {"warnings": ["In r²SCAN's narrower gaps the two crystals' bands overlap, so charge that passes between them may make the offsets too small.", "The joined cell has rearranged, moving an atom of Cd in CdS by 3.2 Å, and another search could end elsewhere."]}, "run_times": ["structure search with the learned potential PET-MAD and D3 (136 atoms): 252 s on 16 vCPUs (Intel Xeon).", "r²SCAN+rVV10 potentials and edges of a bulk crystal in our DFT code, 2 runs (2 to 20 atoms): 8 to 13 s each on 16 vCPUs (AMD EPYC, Intel Xeon).", "HSE06 band edges of a bulk crystal in our DFT code (2 atoms): 7 s on 16 vCPUs (Intel Xeon).", "HSE06 band edges of a bulk crystal in our DFT code (20 atoms): 11 s on 60 vCPUs (AMD EPYC).", "r²SCAN+rVV10 relaxation of a slab in our DFT code, 3 runs (66 to 136 atoms): 38 to 292 s each on 16 vCPUs (AMD EPYC).", "r²SCAN+rVV10 single point of a slab in our DFT code, 3 runs (66 to 136 atoms): 35 to 397 s each on 16 vCPUs (AMD EPYC, Intel Xeon)."]}